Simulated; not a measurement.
{"series": "Ordered monolayers: R = dodecyl; bare Pt(111); 4.28 molecules per nm²", "what_changes": "the head", "about": "These values are gathered from the members' own records, and the series may have further members that aren't given here. A pair of members is compared in the methods that have both. The methods disagree on it if two put it in opposite orders, each by more than any stated margin, and it's otherwise too close to tell if one is within that margin. Signs are counted likewise. A percentage is null where the mean size is within the margin. Agreement between methods doesn't show that they're right.", "quantities": [{"quantity": "the energy of the equation, per molecule, in eV", "members": [{"member": "R–COOH → RCOO* + ½ H₂", "rev-vdW-DF2": -1.23, "r²SCAN+rVV10": -1.39, "optB88-vdW": -1.69, "BEEF-vdW": -0.69}, {"member": "R–C≡CH → RCC* + ½ H₂", "rev-vdW-DF2": -2.18, "r²SCAN+rVV10": -2.47, "optB88-vdW": -2.35, "BEEF-vdW": -1.4}, {"member": "R–NH₂ → RNH₂*", "rev-vdW-DF2": -1.92, "r²SCAN+rVV10": -2.08, "optB88-vdW": -2.3, "BEEF-vdW": -1.23}, {"member": "R–OH → RO* + ½ H₂", "rev-vdW-DF2": -0.54, "r²SCAN+rVV10": -0.61, "optB88-vdW": -0.98, "BEEF-vdW": -0.1}, {"member": "R–PO(OH)₂ → RPO₃* + H₂", "rev-vdW-DF2": -0.79, "r²SCAN+rVV10": -1.01, "optB88-vdW": -1.24, "BEEF-vdW": -0.02}, {"member": "R–PO(OH)₂ → RPO₃H* + ½ H₂", "rev-vdW-DF2": -1.69, "r²SCAN+rVV10": -1.93, "optB88-vdW": -2.2, "BEEF-vdW": -0.93}, {"member": "R–SH → RS* + ½ H₂", "rev-vdW-DF2": -2.5, "r²SCAN+rVV10": -2.67, "optB88-vdW": -2.81, "BEEF-vdW": -1.85}, {"member": "R–SO₃H → RSO₃* + ½ H₂", "note": "One of the face's Pt has moved by 1.0 Å under the layer, and the values include that change of the face.", "rev-vdW-DF2": -1.43, "r²SCAN+rVV10": -1.71, "optB88-vdW": -1.99, "BEEF-vdW": -0.83}], "agreement": {"margin": 0.1, "r²SCAN+rVV10 against rev-vdW-DF2": {"on_each_member's_sign": {"agree": 8, "disagree": 0}, "on_each_pair's_order": {"agree": 28, "disagree": 0}, "mean_difference": -0.199, "mean_absolute_difference_as_percent_of_the_mean_size": 12.9, "mean_absolute_difference_in_changes_between_members_as_percent_of_their_mean_size": 10.6}, "optB88-vdW against rev-vdW-DF2": {"on_each_member's_sign": {"agree": 8, "disagree": 0}, "on_each_pair's_order": {"agree": 26, "disagree": 0, "too_close_to_tell": 2}, "mean_difference": -0.41, "mean_absolute_difference_as_percent_of_the_mean_size": 26.7, "mean_absolute_difference_in_changes_between_members_as_percent_of_their_mean_size": 17.3}, "BEEF-vdW against rev-vdW-DF2": {"on_each_member's_sign": {"agree": 6, "disagree": 0, "too_close_to_tell": 2}, "on_each_pair's_order": {"agree": 26, "disagree": 0, "too_close_to_tell": 2}, "mean_difference": 0.654, "mean_absolute_difference_as_percent_of_the_mean_size": 42.6, "mean_absolute_difference_in_changes_between_members_as_percent_of_their_mean_size": 17.6}}}, {"quantity": "the change of work function, in eV"}]}